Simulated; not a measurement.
{"property": "how strain changes a point defect's energies", "host": "4H-SiC", "formula": "SiC", "defect": "Ga on a site of Si paired with an interstitial O", "symbol": "Ga_Si–O_i", "method": "Plane-wave PAW DFT, in a supercell of 400 sites with one k-point at Γ, Gaussian smearing of 0.01 eV and no symmetry, at 0 K and without vibrations, dispersion or spin–orbit coupling. Each charge starts from its own lowest site, structure and spin, which a search of many sites, rebonded shapes and random moves had found in r²SCAN and HSE06, without strain and with an older build. At the charge -1 the start is instead a lower state that another HSE06 run had found. HSE06 relaxed the atoms to 0.005 eV/Å without strain, and to 0.01 at each strain of the series. DD-r²SCAN and r²SCAN each moved the atoms again, without strain. Each method has its own lattice and elastic constants, and its cutoff's middle is 510 eV in HSE06, 570 eV in DD-r²SCAN and 570 eV in r²SCAN. DD-r²SCAN is a dielectric-dependent global hybrid on r²SCAN, whose 15.1% of exact exchange is the inverse of r²SCAN's optical permittivity. G₀W₀ gives only the slope of the host's gap, on r²SCAN's orbitals and lattice and among 6×6×2 k-points. Each relaxed cell was searched for lower electronic states, with an open shell's net spin held. A strained one starts from the unstrained structure and magnetic order, so another form may come lower under strain. Dipoles come from the stress less the perfect supercell's, averaged over the defect's own symmetry. Charged formation energies have Kumagai and Oba's correction, with r²SCAN's static permittivity and its slope in the strain. Their dipoles take the band edge's own slope, in place of the program's estimated offset.", "known_error": "Against measurements, and as a share of their mean size, HSE06 missed the volumes of 12 dopants in Si, Ge, GaAs and diamond by 20% on average, the pressure shifts of 16 levels in Si, Ge, GaAs and InP by 19%, and the traceless dipoles of 6 defects in Si and diamond by 26%, with every clear sign right. Most of those levels' shifts are largely the band's own. No other host was checked, and so no oxide or nitride.", "definitions": "Strain and stress are positive in tension. The conventional cell's a lies along x and its b in the plane of x and y, and tensors are listed as xx, yy, zz, yz, xz and xy. The elastic dipole is minus the formation energy's slope in the strain, with the atoms' chemical potentials fixed. The relaxation volume is that energy's slope in the pressure, where 1 Å³ is 6.24 meV/GPa. It's the crystal's change of volume at a fixed number of sites. An atom's listed neighbours are only its nearest, and may leave out bonds that are over about a tenth longer. A charged defect's values depend on where its electrons go, and have the Fermi level tied to the valence band's top unless they name the conduction band. Where a strain splits either edge, dipoles and slopes take its mean, while the series takes the highest valence state and the lowest conduction one. Under biaxial strain the crystal is a film on the named plane with a free face, and under uniaxial stress a bar along the named direction with free sides, both by linear elasticity. Slopes are for the printed orientation under each equivalent plane or direction. The series takes at each sign the one that lowers the energy most, as if the defect could turn. Each charge is oriented and turned by itself, so the difference of two charges' printed slopes needn't be a level's. The values hold only for the printed form and its copies under the host's symmetry. Any form on an unlike site or along an unlike bond (basal instead of along c, or the reverse) wasn't strained, though it can lie close in energy and have slopes of the other sign.", "notes": ["By the search and further runs it can also take the charge -3, at which it wasn't strained."], "host_crystal": {"space_group": "P6_3mc", "a_b_c_Å": {"HSE06": [3.073, 3.073, 10.056], "DD-r²SCAN": [3.069, 3.069, 10.048], "r²SCAN": [3.078, 3.078, 10.077]}, "volume_per_atom_Å3": {"HSE06": 10.28, "DD-r²SCAN": 10.25, "r²SCAN": 10.33}, "bulk_modulus_GPa": {"HSE06": 232, "DD-r²SCAN": 235, "r²SCAN": 227}, "elastic_constants_in_HSE06_GPa": {"C11": 528, "C12": 115, "C13": 57, "C33": 577, "C44": 171, "C66": 207}, "band_gap_eV": {"HSE06": 3.15, "DD-r²SCAN": 3.51, "r²SCAN": 2.61}, "gap_under_pressure_meV_per_GPa": {"HSE06": 2.3, "DD-r²SCAN": 3.0, "r²SCAN": 2.3, "G₀W₀": 4.4}, "dipole_to_add_per_unit_charge_for_the_conduction_band_in_HSE06_eV": [-2.6, -2.6, 6.8, 0.0, 0.0, 0.0]}, "states": [{"charge": 1, "net_spin_μB": 0, "structure_in_HSE06": {"point_group_within_0.1_Å": "m", "in_words": "One Ga has 3 C at 1.92 to 1.96 Å and 1 O at 2.11 Å, and lies 0.35 Å from a site of Si, which in the perfect crystal has 4 neighbours at a mean 1.88 Å. One O has 1 C at 1.28 Å and 1 Si at 1.70 Å, and lies 0.74 Å from a site of C, which in the perfect crystal has 4 neighbours at a mean 1.88 Å. One C has 1 O at 1.28 Å and 2 Si at 1.85 Å, and lies 0.56 Å from a site of C, which in the perfect crystal has 4 neighbours at a mean 1.88 Å. The host's other largest moves are Si by 0.37 Å.", "nearest_atoms_Å": ["C 0.00 -1.14 0.20", "O 0.00 -0.27 -0.74", "Ga 0.00 1.41 0.54", "Si 0.00 -0.62 -2.40", "Si 1.71 -1.73 0.63", "Si -1.71 -1.73 0.63", "C 1.65 2.04 -0.22", "C -1.65 2.04 -0.22", "C 0.00 1.01 2.46"]}, "Bader_charges_and_volumes_in_HSE06": "Ga +1.37 e and 9.5 Å³; O -1.47 e and 10.2 Å³; C -0.44 e and 10.2 Å³; the perfect host's C -2.87 e and 16.3 Å³; the perfect host's Si +2.87 e and 4.3 Å³", "elastic_dipole_eV": {"HSE06": [16.0, 21.0, 24.3, -8.0, 0.0, 0.0], "DD-r²SCAN": [15.9, 21.1, 24.2, -8.3, 0.0, 0.0], "r²SCAN": [15.7, 20.7, 23.5, -8.2, 0.0, 0.0]}, "relaxation_volume_Å3": {"HSE06": 14.1, "DD-r²SCAN": 13.9, "r²SCAN": 14.1}, "relaxation_volume_with_the_Fermi_level_at_the_conduction_band_Å3": {"HSE06": 14.5, "DD-r²SCAN": 14.4, "r²SCAN": 14.5}, "slopes_of_the_formation_energy": {"meV_per_%_of_biaxial_strain": {"(0 0 1)": {"HSE06": -322, "DD-r²SCAN": -325, "r²SCAN": -322}}, "meV_per_%_of_strain_under_uniaxial_stress": {"[1 0 0]": {"HSE06": -98, "DD-r²SCAN": -99, "r²SCAN": -99}, "[1 1 0], [0 1 0]": {"HSE06": -142, "DD-r²SCAN": -145, "r²SCAN": -144}}}}, {"charge": 0, "net_spin_μB": 1, "structure_in_HSE06": {"point_group_within_0.04_Å": "m", "in_words": "One O lies between the sites, with 1 C at 1.35 Å, 1 Si at 1.65 Å and 1 Ga at 2.00 Å. One Ga has 3 C at 1.94 to 1.96 Å and 1 O at 2.00 Å, and lies 0.29 Å from a site of Si, which in the perfect crystal has 4 neighbours at a mean 1.88 Å. One C has 1 O at 1.35 Å and 2 Si at 1.81 Å, and lies 0.52 Å from a site of C, which in the perfect crystal has 4 neighbours at a mean 1.88 Å. The host's other largest moves are Si by 0.34 Å. The largest moments, in μB, are 0.51 on C and 0.12 on O.", "nearest_atoms_Å": ["O 0.00 -0.19 -0.76", "C 0.00 -1.13 0.21", "Ga 0.00 1.32 0.55", "Si 0.00 -0.63 -2.35", "Si -1.65 -1.75 0.62", "Si 1.65 -1.75 0.62", "C -1.65 2.02 -0.20", "C 1.65 2.02 -0.20", "C 0.00 1.00 2.48"]}, "Bader_charges_and_volumes_in_HSE06": "O -1.48 e and 9.9 Å³; Ga +1.43 e and 9.2 Å³; C -0.94 e and 11.4 Å³", "elastic_dipole_eV": {"HSE06": [14.0, 22.4, 26.3, -8.2, 0.0, 0.0], "DD-r²SCAN": [14.0, 22.8, 26.2, -8.7, 0.0, 0.0], "r²SCAN": [13.5, 22.1, 26.0, -8.4, 0.0, 0.0]}, "relaxation_volume_Å3": {"HSE06": 14.4, "DD-r²SCAN": 14.4, "r²SCAN": 14.5}, "slopes_of_the_formation_energy": {"meV_per_%_of_biaxial_strain": {"(0 0 1)": {"HSE06": -312, "DD-r²SCAN": -320, "r²SCAN": -310}}, "meV_per_%_of_strain_under_uniaxial_stress": {"[1 0 0]": {"HSE06": -73, "DD-r²SCAN": -75, "r²SCAN": -73}, "[1 1 0], [0 1 0]": {"HSE06": -149, "DD-r²SCAN": -154, "r²SCAN": -150}}}}, {"charge": -1, "net_spin_μB": 0, "structure_in_HSE06": {"point_group_within_0.1_Å": "1", "in_words": "One Ga has 4 C at 2.01 to 2.04 Å, and lies on a site of Si, which in the perfect crystal has 4 neighbours at a mean 1.88 Å. One O lies between the sites, with 1 C at 1.39 Å and 1 Si at 1.58 Å. The host's other largest moves are Si by 0.47 Å, C by 0.46 Å and C by 0.31 Å.", "nearest_atoms_Å": ["Ga 0.19 0.24 1.19", "O -0.19 -0.24 -1.19", "C 0.63 0.51 -2.03", "Si -1.65 -0.83 -1.08", "C 0.25 2.15 0.57", "C 1.89 -0.64 0.57", "C 0.23 0.27 3.24", "C -1.54 -0.75 0.74"]}, "Bader_charges_and_volumes_in_HSE06": "Ga +1.40 e and 9.5 Å³; O -1.50 e and 10.1 Å³", "elastic_dipole_eV": {"HSE06": [29.5, 18.0, 17.4, -4.1, -7.0, 9.9], "DD-r²SCAN": [30.0, 18.2, 17.4, -4.2, -7.2, 10.3], "r²SCAN": [29.8, 17.6, 16.8, -4.1, -7.0, 10.6]}, "relaxation_volume_Å3": {"HSE06": 14.9, "DD-r²SCAN": 14.9, "r²SCAN": 15.1}, "relaxation_volume_with_the_Fermi_level_at_the_conduction_band_Å3": {"HSE06": 14.6, "DD-r²SCAN": 14.4, "r²SCAN": 14.7}, "slopes_of_the_formation_energy": {"meV_per_%_of_biaxial_strain": {"(0 0 1)": {"HSE06": -441, "DD-r²SCAN": -450, "r²SCAN": -443}}, "meV_per_%_of_strain_under_uniaxial_stress": {"[1 0 0], [1 1 0]": {"HSE06": -244, "DD-r²SCAN": -251, "r²SCAN": -251}, "[0 1 0]": {"HSE06": -36, "DD-r²SCAN": -36, "r²SCAN": -31}}}}], "levels": [{"transition": "(+1/0)", "above_the_valence_band_eV": {"HSE06": 0.51, "DD-r²SCAN": 0.52, "r²SCAN": 0.14}, "growth_of_its_distance_from_the_valence_band_meV_per_GPa": {"HSE06": 2, "DD-r²SCAN": 3, "r²SCAN": 2}, "growth_of_its_distance_from_the_conduction_band_meV_per_GPa": {"HSE06": 0, "DD-r²SCAN": 0, "r²SCAN": 0}}, {"transition": "(0/-1)", "above_the_valence_band_eV": {"HSE06": 1.23, "DD-r²SCAN": 1.46, "r²SCAN": 0.91}, "growth_of_its_distance_from_the_valence_band_meV_per_GPa": {"HSE06": 3, "DD-r²SCAN": 3, "r²SCAN": 3}, "growth_of_its_distance_from_the_conduction_band_meV_per_GPa": {"HSE06": -1, "DD-r²SCAN": 0, "r²SCAN": -1}}], "agreement_of_the_methods": "Each of the defect's volumes and slopes has 3 methods. Of the 14 that aren't close to zero, they agree on every sign, and their range is a median 2% of the largest size. They agree on the order of the charges' volumes.", "series_in_HSE06": {"hydrostatic_pressure": {"volume_change_%": [-1.5, 0.0, 1.5], "pressure_GPa": [3.6, 0.0, -3.38], "band_gap_eV": [3.153, 3.146, 3.138], "charge_+1": {"change_in_formation_energy_meV": [311, 0, -303], "the_same_at_the_conduction_band_meV": [318, 0, -311], "mean_distance_from_Ga_to_its_3_nearest_C_Å": [1.926, 1.935, 1.944], "mean_distance_from_O_to_its_1_nearest_C_Å": [1.285, 1.285, 1.286]}, "charge_0": {"change_in_formation_energy_meV": [318, 0, -310], "mean_distance_from_O_to_its_1_nearest_C_Å": [1.348, 1.351, 1.353], "mean_distance_from_Ga_to_its_3_nearest_C_Å": [1.939, 1.948, 1.957]}, "charge_-1": {"change_in_formation_energy_meV": [327, 0, -322], "mean_distance_from_Ga_to_its_4_nearest_C_Å": [2.013, 2.028, 2.042], "mean_distance_from_O_to_its_1_nearest_C_Å": [1.389, 1.388, 1.387]}, "(+1/0)_above_the_valence_band_eV": [0.522, 0.515, 0.507], "(0/-1)_above_the_valence_band_eV": [1.242, 1.234, 1.222]}, "biaxial_strain_on_(0 0 1)": {"strain_%": [-2.0, -1.0, 0.0, 1.0, 2.0], "stress_GPa": [-13.7, -6.58, 0.0, 6.06, 11.62], "volume_change_per_unit_strain": 1.8, "band_gap_eV": [2.986, 3.073, 3.146, 3.145, 3.042], "rise_of_the_valence_top_beyond_its_mean_slope_meV": [13, 3, 0, 64, 161], "charge_+1": {"change_in_formation_energy_meV": [638, 321, 0, -263, -499], "the_same_at_the_conduction_band_meV": [478, 248, 0, -264, -603], "mean_distance_from_Ga_to_its_3_nearest_C_Å": [1.918, 1.926, 1.935, 1.944, 1.953], "mean_distance_from_O_to_its_1_nearest_C_Å": [1.279, 1.282, 1.285, 1.288, 1.291]}, "charge_0": {"change_in_formation_energy_meV": [549, 295, 0, -323, -658], "mean_distance_from_O_to_its_1_nearest_C_Å": [1.336, 1.344, 1.351, 1.355, 1.359], "mean_distance_from_Ga_to_its_3_nearest_C_Å": [1.935, 1.941, 1.948, 1.955, 1.964]}, "charge_-1": {"change_in_formation_energy_meV": [868, 436, 0, -504, -1033], "mean_distance_from_Ga_to_its_4_nearest_C_Å": [1.993, 2.008, 2.028, 2.046, 2.062], "mean_distance_from_O_to_its_1_nearest_C_Å": [1.395, 1.393, 1.388, 1.386, 1.387]}, "(+1/0)_above_the_valence_band_eV": [0.426, 0.488, 0.515, 0.455, 0.356], "(0/-1)_above_the_valence_band_eV": [1.553, 1.375, 1.234, 1.053, 0.859]}, "uniaxial_stress_along_[1 0 0]_unless_another_is_named": {"strain_%": [-1.0, 0.0, 1.0], "stress_GPa": [-5.12, 0.0, 4.87], "volume_change_per_unit_strain": 0.71, "band_gap_eV": [3.04, 3.146, 3.069], "rise_of_the_valence_top_beyond_its_mean_slope_meV": [55, 0, 50], "charge_+1": {"direction": ["[1 0 0]", null, "[1 1 0]"], "change_in_formation_energy_meV": [151, 0, -100], "the_same_at_the_conduction_band_meV": [45, 0, -177], "mean_distance_from_Ga_to_its_3_nearest_C_Å": [1.929, 1.935, 1.937], "mean_distance_from_O_to_its_1_nearest_C_Å": [1.284, 1.285, 1.287]}, "charge_0": {"direction": ["[1 0 0]", null, "[1 1 0]"], "change_in_formation_energy_meV": [72, 0, -155], "mean_distance_from_O_to_its_1_nearest_C_Å": [1.349, 1.351, 1.353], "mean_distance_from_Ga_to_its_3_nearest_C_Å": [1.942, 1.948, 1.949]}, "charge_-1": {"direction": ["[0 1 0]", null, "[1 0 0]"], "change_in_formation_energy_meV": [-23, 0, -297], "mean_distance_from_Ga_to_its_4_nearest_C_Å": [2.024, 2.028, 2.037], "mean_distance_from_O_to_its_1_nearest_C_Å": [1.385, 1.388, 1.385]}, "(+1/0)_above_the_valence_band_eV": [0.435, 0.515, 0.459], "(0/-1)_above_the_valence_band_eV": [1.139, 1.234, 1.092]}}, "run_times": ["HSE06 relaxation and search for lower states of the perfect supercell, in the DFT code (400 atoms): 40 s on one H200.", "HSE06 relaxation and search for lower states, in the DFT code, 3 runs (401 atoms): 48 to 72 s each on one H100.", "HSE06 relaxations and searches for lower states under strain of the perfect supercell, in the DFT code, 3 runs (400 atoms): 72 to 78 s each on one H200.", "HSE06 relaxations and searches for lower states under strain of the perfect supercell, in the DFT code, 2 runs (400 atoms): 73 to 140 s each on one H100.", "HSE06 relaxations and searches for lower states under strain, in the DFT code, 3 runs (401 atoms): 311 to 364 s each on one H100.", "DD-r²SCAN relaxation and search for lower states of the perfect supercell, in the DFT code (400 atoms): 55 s on one H200.", "DD-r²SCAN relaxation and search for lower states, in the DFT code, 3 runs (401 atoms): 56 to 77 s each on one H100.", "r²SCAN relaxation and search for lower states of the perfect supercell, in the DFT code (400 atoms): 135 s on 16 vCPUs (AMD EPYC).", "r²SCAN relaxation and search for lower states, in the DFT code, 3 runs (401 atoms): 382 to 481 s each on 16 vCPUs (AMD EPYC 9755, Intel Xeon 6975P-C)."]}